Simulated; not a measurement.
{"formula": "PtAuF6", "space_group": "P-1", "property": "surface energy and band edges", "of": {"face": "(0 1 0)", "termination": "half a plane of AuF2, with F at 0.19 Å beneath it as cut"}, "method": {"name": "r²SCAN on a slab, with HSE06 for the band edges that are marked so", "program": "dft"}, "notes": ["The cut leaves half of one plane on each side, and a face that ends in a whole plane can have very different values.", "The cut breaks 3.9 Au–F (2.10 to 2.20 Å) bonds per nm², besides 5.9 Au–F (2.65 to 2.66 Å) contacts, for the two new faces together.", "The slab is bare and stoichiometric. A learned potential (PET-OMat) chose its cut and starting positions, from which r²SCAN relaxed it, with its middle held.", "The values leave out spin–orbit coupling.", "The remaining notes are on the crystal's structure and ground state.", "r²SCAN can choose the wrong magnetic order, or give one to a crystal that really has none."], "caution": "Some of these results are doubtful; see the notes after them.", "structure": {"cell": {"a": 5.011, "b": 5.07, "c": 10.28, "alpha": 79.25, "beta": 79.75, "gamma": 61.1}, "sites": [["Pt", "2i", 0.163, 0.3064, 0.2494], ["Au", "1a", 0, 0, 0], ["Au", "1h", 0.5, 0.5, 0.5], ["F", "2i", 0.1183, 0.6509, 0.8711], ["F", "2i", 0.105, 0.9856, 0.358], ["F", "2i", 0.1724, 0.4081, 0.6345], ["F", "2i", 0.2374, 0.6353, 0.1404], ["F", "2i", 0.4581, 0.2441, 0.3679], ["F", "2i", 0.5139, 0.9655, 0.8637]], "relaxed_in": "r²SCAN", "starting_structure": "a guess, made by putting other elements into another crystal's structure, and relaxing or resizing it with learned potentials", "slab": {"atoms": 160, "thickness_A": 22.0, "surface_cell": {"a": 10.28, "b": 10.02, "gamma": 79.7}}}, "values": {"surface_energy_J_per_m2": null, "ionisation_energy_eV": null, "electron_affinity_eV": null}, "ground_state": {"method": "r²SCAN", "program": "dft", "energy_above_hull_meV_per_atom": 0, "magnetic_order": "ferromagnetic", "kind_of_order_is_decided_in_this_method": false}, "notes_on_the_results": {"notes": ["The slab, or the cell that it's set against, may not have kept the crystal's state of spins and orbitals, since the slab has under a quarter of that cell's gap. So its figures are unreliable, and none is given as a value.", "The remaining notes are on the crystal's structure and ground state.", "The magnetic order is undecided, since the lowest states are too close to rank with confidence.", "The gap depends on the order: in r²SCAN and on the same k-points, another state, with opposed spins and no net moment, has a gap that is 0.06 eV wider.", "Without a U, the gap in r²SCAN of a compound with moments on an open d shell can be several times too narrow."], "on_the_method": {"known_error": "None applies, since it gives no value."}}, "run_times": {"this_property": ["The learned potential PET-OMat, first guess at the structure, which DFT may not use (16 atoms): 13 s on 4 vCPUs (Intel Xeon).", "The learned potential PET-OMat, screening and relaxations of candidate slabs, 4 runs: from 2.0 min (at most 96 atoms, 1 face) to 15 min (at most 96 atoms, 15 faces) on 16 vCPUs (AMD EPYC), summing to 25 min.", "r²SCAN relaxation in a fixed cell, 7 runs (spin-polarised, cell with vacuum): from 2.0 min (48 atoms, 10 k-points, 5 steps) to 23 min (160 atoms, 16 k-points, 5 steps) on 16 vCPUs (Intel Xeon), summing to 64 min.", "r²SCAN single point, 11 runs (spin-polarised): from 23 s (16 atoms, 162 k-points) to 12 min (96 atoms, 36 k-points, cell with vacuum) on 16 vCPUs (Intel Xeon), summing to 38 min.", "r²SCAN single point (160 atoms, 36 k-points, spin-polarised, cell with vacuum): 20 min on 32 vCPUs (Intel Xeon).", "HSE06 single point with band energies (16 atoms, 32 k-points, bands at 5 k-points, spin-polarised): 57 s on 16 vCPUs (Intel Xeon).", "r²SCAN single point with band energies (16 atoms, 32 k-points, bands at 1 k-point, spin-polarised): 17 s on 4 vCPUs (Intel Xeon).", "r²SCAN single point with band energies, 3 runs (spin-polarised): from 15 s (16 atoms, 96 k-points, bands at 1 k-point) to 10 min (160 atoms, 9 k-points, bands at 14 k-points, cell with vacuum) on 16 vCPUs (Intel Xeon), summing to 18 min.", "HSE06 single point, 3 runs (spin-polarised, cell with vacuum): from 9.1 min (48 atoms, 8 k-points) to 23 min (96 atoms, 4 k-points) on 16 vCPUs (Intel Xeon), summing to 46 min.", "Together these used 62 vCPU-hours.", "These runs were for 3 cuts of its faces together."]}}